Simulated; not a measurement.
{"material": "P-31m Ta₂N(10-10) on R-3m KYS₂(10-14)", "family": "metals on semiconductors and insulators", "design": {"substrate": "KYS2", "film": "Ta2N", "fit": 1}, "method": "One abrupt interface between two stoichiometric slabs in vacuum, at 0 K, with the film strained to the substrate. Indices are on the axes of each space group's standard setting. Each crystal was relaxed beforehand in r²SCAN+rVV10 in VASP. The learned potential PET-MAD ranked its faces and endings, and with D3 chose the arrangement, and but for magnetic metals and some other magnets set the film's thinning and inner displacements and each slab's far face, which DFT holds as they are. r²SCAN+rVV10 in our DFT code (PAW, 480 eV, dipole correction) relaxed up to 6 Å on each side of the interface, and the same atoms of each slab alone, for up to three pairs of endings. The values are those of the pair with the highest work of separation less the cost of its two cuts, which is the potential's less what the bare slabs gain in DFT. Band edges are those of the unstrained bulk crystals in HSE06, plus any spin–orbit shift from r²SCAN in VASP, lined up by the atoms' potentials in each slab's middle, and followed to the interface along any field there.", "check_against_measurements": {"summary": "The barriers were compared with published measurements on 249 pairs, whatever face was measured and with a pair's two barriers related by its measured gap, and were 0.45 eV off for electrons and 0.53 for holes (root mean square), with the largest misses on wide gaps. Their differences between two substrates under one metal beat predicting none, though for electrons only narrowly without the gaps of over 5 eV, but those between two metals on one substrate didn't: they were 0.44 eV off against 0.38, though 70% of those measured at 0.2 eV or more had the right sign. The works were compared with those of 62 pairs, mostly from liquid drops on ceramics or glass and then raised by 28% (the median by which the solid metals' calculated surface energies exceed their liquids' measured surface tensions), and were 0.76 J/m² too high on average, most of all on nitrides, SiC and diamond, and their differences were worse than predicting none (1.04 against 0.54 J/m²). The dipole is unchecked. Where two metals' barriers were calculated to differ by 0.65 eV or more, the measured difference was typically a third of that, so a ranking of metals is the calculation's, and may not hold in real contacts. The 25 electron barriers that were calculated at 0.6 eV or less, with 1.5 eV or more for holes, were 0.5 eV too low on average. About a fifth of the library was added after this comparison: most of its magnets, ordered alloys and semimetals, every crystal of over 24 atoms, and those with Pr, Nd or a noble gas. Eleven electron barriers with those metals, seven of them Cr's, were then 0.77 eV off, or 0.43 without Cr on BN, which was 2.2 eV too low. Three more were stopped unfinished.", "properties": {"electron barrier": {"bar": "missed, with an error in a change of substrate of 0.63 eV, against a bar of 0.40 and 1.31 for predicting no change", "least_change_taken_as_resolved": "0.65 eV"}, "hole barrier": {"bar": "missed, with an error in a change of substrate of 0.80 eV, against a bar of 0.40 and 1.71 for predicting no change", "least_change_taken_as_resolved": "0.8 eV"}}, "failed": {"a barrier's change between two metals on one substrate": "an error of 0.44 eV, against a bar of 0.40 and 0.38 for predicting no change", "work of separation": "an error in a change of 1.04 J/m², against a bar of 0.45 and 0.54 for predicting no change"}}, "known_limit": "Against measurements of liquid metals on crystals with a gap, this method's works of separation did worse than predicting no change. They are those of ideal, clean faces, and can be many times the measured ones, above all on diamond, SiC and nitrides. Our DFT code often warns that a k-mesh, which is shifted off Γ, lacks the crystal's symmetry. For 107 bulk crystals with that warning, the HSE06 gaps were within 0.1 eV of VASP's. Its effect on the slabs is untested.", "warnings": ["Nothing tests how far the two crystals would react in time, or whether this interface could be grown. Other faces, endings or oxygen contents can give very different values."], "caution": "Some of these results are doubtful; see the notes after them.", "substrate": {"formula": "KYS2", "space_group": "R-3m", "lattice_lengths_A": [4.027, 4.027, 21.817], "face": "(10-14)", "cells_in_the_ending": 1, "outer_planes_before_relaxing": "KYS, S at 0.4 Å, KYS at 3.1 Å", "on_the_relaxed_bare_face": "each element's outermost atom lies at a depth of 0.0 Å for K, 0.0 Å for S and 0.4 Å for Y", "hse06_gap_eV": 3.25, "r2scan_rvv10_gap_without_spin_orbit_coupling_eV": 2.68, "spin_orbit_coupling_included": true, "bare_ionisation_energy_eV": 5.41, "bare_electron_affinity_eV": 2.16}, "film": {"formula": "Ta2N", "space_group": "P-31m", "lattice_lengths_A": [5.279, 5.279, 4.923], "face": "(10-10)", "cells_in_the_ending": 1, "outer_planes_before_relaxing": "Ta₂N, Ta₂N at 1.5 Å", "on_the_relaxed_bare_face": "each element's outermost atom lies at a depth of 0.0 Å for N and 0.1 Å for Ta", "note": "The lattice lengths are the unstrained crystal's, and the bare levels the strained film's.", "bare_work_function_eV": 4.17}, "fit": "4 cells of Ta₂N(10-10) on 3 of KYS₂(10-14), with [0001] along [3-2-1-1], in 104.3 Å² and 192 atoms; the film is strained by +4.1% and −3.6% in the plane and +0.6% along its normal", "values": {"electron_barrier_eV": 0.57, "hole_barrier_eV": 2.68, "work_of_separation_J_per_m2": 1.46, "shortest_distance_across_A": 2.32, "interface_dipole_eV": 1.44}, "standard_errors": {}, "definitions": {"electron_barrier_eV": "The substrate's conduction edge less the Fermi level.", "hole_barrier_eV": "The Fermi level less the substrate's valence edge.", "work_of_separation_J_per_m2": "The energy to part the interface into two relaxed slabs, with the film still strained.", "shortest_distance_across_A": "The shortest distance between an atom of the substrate and one of the film.", "interface_dipole_eV": "How far joining raises the film's levels against the substrate's, from where a common vacuum level puts them."}, "search": ["the learned potential PET-MAD, with D3's dispersion, relaxed 32 placings, and has a work of separation of 1.54 J/m² for this one", "KYS₂ ends, before relaxing and in one cell of its face, in KYS, S at 0.4 Å, KYS at 3.1 Å", "Ta₂N ends, before relaxing and in one cell of its face, in Ta₂N, Ta₂N at 1.5 Å"], "other_endings": [], "bonding": "shortest distance across 2.32 Å (N–Y, the film's atom first); contacts within 1.17 times their covalent radii and 0.7 Å of both atoms' shortest: N–Y 2.9 per nm² at 2.32–2.93 Å, Ta–S 7.7 per nm² at 2.50–2.90 Å, N–K 1.9 per nm² at 2.88–3.16 Å, Ta–K 1.9 per nm² at 3.02–3.12 Å, Ta–Y 2.9 per nm² at 3.15–3.25 Å", "structure": {"cell_A": [[4.027, 8.631, 0.0], [-8.053, 8.631, 0.0], [0.0, 0.0, 46.08]], "symbols": "S K Y S S K Y S S K Y S S K Y S S K Y S S K Y S S K Y S S K Y S S K Y S S K Y S S K Y S S K Y S S K Y S S K Y S S K Y S S K Y S S K Y S S K Y S S K Y S S K Y S S K Y S Ta Ta N Ta Ta N Ta Ta N Ta Ta N Ta Ta N Ta Ta N Ta Ta N Ta Ta N Ta Ta N Ta Ta N Ta Ta N Ta Ta N Ta Ta N Ta Ta N Ta Ta N Ta Ta N Ta Ta N Ta Ta N Ta Ta N Ta Ta N Ta Ta N Ta Ta N Ta Ta N Ta Ta N Ta Ta N Ta Ta N Ta Ta N Ta Ta N Ta Ta N Ta Ta N Ta Ta N Ta Ta N Ta Ta N Ta Ta N Ta Ta N Ta Ta N", "substrate_atoms": 84, "positions_from_the_learned_potential_A": [[-6.04, 8.44, 6.85], [-4.02, 14.58, 6.86], [-4.03, 10.17, 7.24], [-2.01, 12.09, 7.2], [0.0, 10.29, 9.88], [-6.04, 7.83, 9.95], [-2.01, 12.21, 9.95], [-4.03, 14.06, 10.13], [-2.01, 12.19, 12.73], [-4.03, 9.75, 12.91], [-4.03, 14.07, 12.91], [-6.04, 7.31, 13.09], [-4.03, 5.43, 15.67], [-2.01, 11.63, 15.85], [-6.04, 7.31, 15.85], [-4.03, 9.19, 16.03], [-6.04, 7.31, 18.61], [-4.03, 13.51, 18.78], [-4.03, 9.19, 18.78], [-2.01, 11.07, 18.96], [-0.08, 9.23, 21.52], [-6.01, 6.81, 21.75], [-2.05, 11.21, 21.69], [-4.07, 13.0, 21.94], [-2.12, 11.48, 24.55], [-3.22, 8.74, 24.38], [-4.45, 13.08, 24.8], [-5.6, 6.89, 25.1], [2.02, 8.44, 6.85], [0.01, 5.95, 6.86], [-0.0, 1.54, 7.24], [-6.04, 12.09, 7.2], [-4.03, 10.29, 9.88], [2.02, 7.83, 9.95], [-6.04, 12.21, 9.95], [-0.0, 5.43, 10.13], [-6.04, 12.19, 12.73], [0.0, 1.12, 12.91], [0.0, 5.43, 12.91], [2.01, 7.31, 13.09], [-4.03, 14.07, 15.67], [-6.04, 11.63, 15.85], [2.01, 7.31, 15.85], [0.0, 0.56, 16.03], [2.01, 7.31, 18.61], [0.0, 4.87, 18.78], [0.0, 0.56, 18.78], [-6.04, 11.07, 18.96], [-3.93, 9.18, 21.51], [1.96, 6.67, 21.58], [-6.0, 11.0, 21.69], [-0.01, 4.07, 21.99], [-5.64, 10.69, 24.41], [-4.11, 17.04, 24.62], [0.14, 3.49, 24.81], [1.45, 5.93, 24.43], [-2.01, 8.44, 6.85], [-4.02, 5.95, 6.86], [-0.0, 10.17, 7.24], [-2.01, 3.46, 7.2], [0.0, 1.66, 9.88], [-2.01, 7.83, 9.95], [-2.01, 3.58, 9.95], [-4.03, 5.43, 10.13], [-2.01, 3.56, 12.73], [0.0, 9.75, 12.91], [-4.03, 5.43, 12.91], [-2.01, 7.31, 13.09], [-0.0, 5.43, 15.67], [-2.01, 3.0, 15.85], [-2.01, 7.31, 15.85], [0.0, 9.19, 16.03], [-2.01, 7.31, 18.61], [-4.03, 4.87, 18.78], [0.0, 9.19, 18.78], [-2.01, 2.44, 18.96], [-0.03, 0.49, 21.57], [-1.89, 6.61, 21.69], [-2.03, 2.38, 21.7], [-3.98, 4.35, 21.98], [1.79, 10.88, 24.79], [-0.0, 8.54, 24.29], [-4.17, 4.59, 24.78], [-1.61, 5.62, 25.22], [-0.28, 8.39, 39.07], [-4.34, 7.98, 39.07], [-2.31, 8.18, 39.23], [-1.95, 6.71, 37.69], [-2.67, 9.65, 37.69], [1.22, 9.26, 37.76], [-4.52, 7.81, 36.14], [-0.11, 8.55, 36.14], [-2.31, 8.18, 36.17], [-2.64, 9.63, 34.62], [-1.99, 6.74, 34.63], [0.2, 7.11, 34.61], [-4.48, 7.82, 33.09], [-0.14, 8.55, 33.08], [-1.3, 10.34, 33.08], [-1.98, 6.73, 31.56], [-2.65, 9.64, 31.56], [-4.84, 9.27, 31.56], [-0.11, 8.57, 30.1], [-4.52, 7.8, 30.06], [-2.33, 8.19, 30.04], [-1.98, 6.71, 28.56], [-2.69, 9.64, 28.51], [-3.85, 11.38, 28.41], [-4.4, 7.88, 27.12], [-0.29, 8.37, 27.29], [-2.34, 8.17, 26.99], [-2.3, 4.08, 39.07], [-2.32, 12.29, 39.07], [-0.3, 12.5, 39.23], [0.07, 11.03, 37.69], [-4.68, 5.33, 37.69], [-0.8, 4.94, 37.76], [-2.5, 12.13, 36.14], [-2.12, 4.24, 36.14], [-0.3, 12.5, 36.17], [-4.65, 5.32, 34.62], [0.03, 11.05, 34.63], [-1.81, 2.79, 34.61], [-2.47, 12.13, 33.09], [-2.16, 4.23, 33.08], [-3.32, 6.03, 33.08], [0.03, 11.06, 31.56], [-4.66, 5.31, 31.55], [-2.83, 13.57, 31.56], [-2.11, 4.25, 30.06], [-2.51, 12.11, 30.04], [-0.29, 12.48, 30.02], [0.02, 11.03, 28.51], [-4.61, 5.3, 28.52], [-5.82, 7.09, 28.49], [-2.36, 12.13, 27.02], [-2.19, 4.1, 27.13], [-0.26, 12.49, 26.97], [-5.32, 10.55, 39.07], [-1.32, 1.5, 39.07], [0.71, 1.71, 39.23], [-6.98, 8.87, 37.69], [0.35, 3.18, 37.69], [-3.82, 11.42, 37.76], [2.53, 9.97, 36.14], [-5.14, 10.71, 36.14], [0.71, 1.71, 36.17], [0.38, 3.16, 34.62], [-7.02, 8.9, 34.63], [-4.83, 9.26, 34.61], [2.57, 9.97, 33.09], [-5.18, 10.71, 33.08], [1.72, 3.87, 33.08], [-7.03, 8.9, 31.53], [0.39, 3.16, 31.52], [-1.8, 2.79, 31.56], [-5.16, 10.72, 30.02], [2.53, 9.97, 30.03], [0.7, 1.72, 29.97], [-7.03, 8.89, 28.45], [0.4, 3.21, 28.41], [-0.75, 4.99, 28.41], [2.59, 10.11, 27.09], [-5.33, 10.56, 26.95], [0.6, 1.71, 26.87], [-3.3, 14.87, 39.07], [0.7, 5.82, 39.07], [2.72, 6.03, 39.23], [-4.97, 13.18, 37.69], [2.36, 7.49, 37.69], [-5.83, 7.1, 37.76], [0.52, 5.65, 36.14], [-3.13, 15.03, 36.14], [2.72, 6.03, 36.17], [2.4, 7.47, 34.62], [-5.01, 13.21, 34.63], [-2.82, 13.58, 34.61], [0.55, 5.66, 33.09], [-3.16, 15.02, 33.08], [3.73, 8.18, 33.08], [-5.01, 13.21, 31.51], [2.41, 7.47, 31.53], [0.22, 7.08, 31.56], [-3.13, 15.03, 30.03], [0.54, 5.68, 29.98], [2.74, 6.01, 29.95], [-4.99, 13.14, 28.38], [2.44, 7.48, 28.41], [1.22, 9.26, 28.5], [0.71, 5.83, 26.85], [-3.1, 14.81, 27.09], [-5.16, 14.67, 26.92]], "relaxed_positions_A": [[-6.04, 8.44, 6.85], [-4.02, 14.58, 6.86], [-4.03, 10.17, 7.24], [-2.01, 12.09, 7.2], [0.0, 10.29, 9.88], [-6.04, 7.83, 9.95], [-2.01, 12.21, 9.95], [-4.03, 14.06, 10.13], [-2.01, 12.19, 12.73], [-4.03, 9.75, 12.91], [-4.03, 14.07, 12.91], [-6.04, 7.31, 13.09], [-4.03, 5.43, 15.67], [-2.01, 11.63, 15.85], [-6.04, 7.31, 15.85], [-4.03, 9.19, 16.03], [-6.04, 7.31, 18.61], [-4.03, 13.51, 18.78], [-4.03, 9.19, 18.78], [-2.01, 11.07, 18.96], [-0.08, 9.2, 21.49], [-5.99, 6.79, 21.77], [-2.03, 11.2, 21.72], [-4.07, 12.99, 21.92], [-2.08, 11.4, 24.54], [-3.29, 8.73, 24.35], [-4.4, 13.01, 24.75], [-5.57, 6.81, 25.14], [2.02, 8.44, 6.85], [0.01, 5.95, 6.86], [-0.0, 1.54, 7.24], [-6.04, 12.09, 7.2], [-4.03, 10.29, 9.88], [2.02, 7.83, 9.95], [-6.04, 12.21, 9.95], [-0.0, 5.43, 10.13], [-6.04, 12.19, 12.73], [0.0, 1.12, 12.91], [0.0, 5.43, 12.91], [2.01, 7.31, 13.09], [-4.03, 14.07, 15.67], [-6.04, 11.63, 15.85], [2.01, 7.31, 15.85], [0.0, 0.56, 16.03], [2.01, 7.31, 18.61], [0.0, 4.87, 18.78], [0.0, 0.56, 18.78], [-6.04, 11.07, 18.96], [-3.93, 9.18, 21.49], [1.94, 6.66, 21.6], [-6.0, 11.0, 21.71], [-0.01, 4.08, 21.97], [-5.71, 10.67, 24.46], [-4.14, 16.98, 24.6], [0.09, 3.52, 24.85], [1.49, 5.9, 24.48], [-2.01, 8.44, 6.85], [-4.02, 5.95, 6.86], [-0.0, 10.17, 7.24], [-2.01, 3.46, 7.2], [0.0, 1.66, 9.88], [-2.01, 7.83, 9.95], [-2.01, 3.58, 9.95], [-4.03, 5.43, 10.13], [-2.01, 3.56, 12.73], [0.0, 9.75, 12.91], [-4.03, 5.43, 12.91], [-2.01, 7.31, 13.09], [0.0, 5.43, 15.67], [-2.01, 3.0, 15.85], [-2.01, 7.31, 15.85], [0.0, 9.19, 16.03], [-2.01, 7.31, 18.61], [-4.03, 4.87, 18.78], [0.0, 9.19, 18.78], [-2.01, 2.44, 18.96], [-0.0, 0.47, 21.55], [-1.89, 6.6, 21.7], [-2.01, 2.35, 21.76], [-3.97, 4.33, 21.95], [1.87, 10.7, 24.58], [-0.08, 8.51, 24.29], [-4.11, 4.47, 24.73], [-1.66, 5.64, 25.26], [-0.3, 8.44, 39.07], [-4.35, 8.02, 39.07], [-2.32, 8.23, 39.23], [-1.96, 6.76, 37.7], [-2.68, 9.7, 37.69], [1.2, 9.31, 37.77], [-4.53, 7.86, 36.14], [-0.12, 8.6, 36.14], [-2.32, 8.23, 36.17], [-2.65, 9.68, 34.63], [-2.0, 6.79, 34.63], [0.19, 7.15, 34.62], [-4.49, 7.86, 33.09], [-0.16, 8.6, 33.09], [-1.31, 10.39, 33.09], [-1.99, 6.79, 31.59], [-2.65, 9.68, 31.58], [-4.85, 9.31, 31.57], [-0.11, 8.61, 30.06], [-4.52, 7.86, 30.03], [-2.32, 8.23, 30.06], [-2.0, 6.78, 28.54], [-2.68, 9.68, 28.5], [-3.86, 11.42, 28.42], [-4.43, 7.88, 27.13], [-0.27, 8.45, 27.29], [-2.34, 8.2, 27.02], [-2.31, 4.12, 39.07], [-2.34, 12.34, 39.07], [-0.31, 12.55, 39.23], [0.06, 11.07, 37.7], [-4.7, 5.38, 37.69], [-0.81, 4.99, 37.77], [-2.51, 12.18, 36.14], [-2.13, 4.29, 36.14], [-0.31, 12.55, 36.17], [-4.66, 5.36, 34.63], [0.01, 11.1, 34.63], [-1.82, 2.84, 34.62], [-2.48, 12.18, 33.09], [-2.17, 4.28, 33.09], [-3.33, 6.07, 33.09], [0.02, 11.11, 31.58], [-4.67, 5.36, 31.58], [-2.83, 13.62, 31.56], [-2.12, 4.31, 30.07], [-2.54, 12.17, 30.03], [-0.31, 12.53, 30.05], [-0.01, 11.09, 28.51], [-4.63, 5.33, 28.54], [-5.84, 7.14, 28.48], [-2.4, 12.16, 27.03], [-2.2, 4.18, 27.21], [-0.26, 12.56, 26.98], [-5.33, 10.6, 39.07], [-1.33, 1.55, 39.07], [0.7, 1.76, 39.23], [-6.99, 8.92, 37.7], [0.34, 3.22, 37.69], [-3.83, 11.47, 37.77], [2.52, 10.02, 36.14], [-5.15, 10.76, 36.14], [0.7, 1.76, 36.17], [0.37, 3.2, 34.63], [-7.03, 8.94, 34.63], [-4.84, 9.31, 34.62], [2.56, 10.02, 33.09], [-5.19, 10.76, 33.09], [1.71, 3.92, 33.09], [-7.03, 8.94, 31.56], [0.38, 3.21, 31.54], [-1.81, 2.83, 31.57], [-5.18, 10.74, 30.01], [2.53, 10.03, 30.02], [0.68, 1.76, 29.99], [-7.06, 8.95, 28.43], [0.38, 3.25, 28.39], [-0.75, 5.07, 28.45], [2.52, 10.15, 27.05], [-5.32, 10.63, 26.98], [0.58, 1.75, 26.92], [-3.32, 14.91, 39.07], [0.68, 5.87, 39.07], [2.71, 6.07, 39.23], [-4.98, 13.23, 37.7], [2.35, 7.54, 37.69], [-5.84, 7.15, 37.77], [0.51, 5.7, 36.14], [-3.14, 15.08, 36.14], [2.71, 6.07, 36.17], [2.38, 7.52, 34.63], [-5.02, 13.26, 34.63], [-2.83, 13.63, 34.62], [0.54, 5.71, 33.09], [-3.18, 15.07, 33.09], [3.72, 8.23, 33.09], [-5.01, 13.24, 31.55], [2.4, 7.52, 31.56], [0.2, 7.14, 31.57], [-3.15, 15.09, 30.02], [0.54, 5.73, 29.98], [2.73, 6.06, 30.0], [-5.02, 13.2, 28.43], [2.44, 7.53, 28.42], [1.22, 9.33, 28.5], [0.72, 5.85, 26.89], [-3.13, 14.85, 27.11], [-5.2, 14.7, 27.01]], "largest_force_eV_per_A": 0.057}, "notes_on_the_results": {"warnings": ["The crystals have begun to react or mix, and the values include that. These atoms have lost at least half of their shortest bonds to their own crystal, and are bonded to the other: 1 S of KYS₂ (from Y to Ta)."]}, "run_times": ["structure search with the learned potential PET-MAD and D3 (192 atoms): 312 s on 16 vCPUs (AMD EPYC).", "r²SCAN+rVV10 potentials and edges of a bulk crystal in our DFT code (4 atoms): 8 s on 16 vCPUs (Intel Xeon).", "HSE06 band edges of a bulk crystal in our DFT code (4 atoms): 9 s on 16 vCPUs (AMD EPYC).", "r²SCAN+rVV10 relaxation of a slab in our DFT code, 3 runs (84 to 192 atoms): 131 to 978 s each on 16 vCPUs (Intel Xeon).", "r²SCAN+rVV10 single point of a slab in our DFT code (192 atoms): 381 s on 60 vCPUs (Intel Xeon).", "r²SCAN+rVV10 single point of a slab in our DFT code, 2 runs (84 to 108 atoms): 110 to 198 s each on 16 vCPUs (Intel Xeon)."]}